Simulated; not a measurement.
{"series": "Adsorption of H2O on GaN(10-10)", "what_changes": "how the surface is ended", "about": "These values are gathered from the members' own records, and the series may have further members that aren't given here. A pair of members is compared in the methods that have both. The methods disagree on it if two put it in opposite orders, each by more than any stated margin, and it's otherwise too close to tell if one is within that margin. Signs are counted likewise. A percentage is null where the mean size is within the margin. Agreement between methods doesn't show that they're right.", "quantities": [{"quantity": "adsorption energy, in eV", "methods_and_checks": ["Plane-wave PAW DFT, with one adsorbate in a periodic slab's cell. A learned potential proposed the poses, r²SCAN+rVV10 relaxed the best, and the other functionals took its lowest structure, which they relaxed again on metals and left as it was elsewhere, so another form may be lower in them. Each value is for the lowest structure found in which the adsorbate stays whole, counted from the clean slab and the free adsorbate, and is negative for binding. A member that reacted in every start, or in effect in its lowest structure, is missing. Reactions weren't searched for and no barrier was calculated, so a member with no remark on a lower product may be only metastable too. Members can also differ in their cell, as each one's coverage shows, and unlike surfaces in their slab's thickness and in how fully they're ended."], "members": [{"member": "GaN(10-10), with one F on each top Ga and one H on each top N", "note": "1.0 per nm²; hydrogen-bonded; its class is unchecked against measurements", "r²SCAN+rVV10": -0.73, "rev-vdW-DF2": -0.64, "RPBE-D3": -0.61, "HSE06-D3": -0.68, "ωB97M-V": -0.71}, {"member": "GaN(10-10), with one NH₂ on each top Ga and one H on each top N", "note": "1.0 per nm²; hydrogen-bonded; its class is unchecked against measurements", "r²SCAN+rVV10": -0.58, "rev-vdW-DF2": -0.51, "RPBE-D3": -0.49, "HSE06-D3": -0.54, "ωB97M-V": -0.49}, {"member": "GaN(10-10), with one OH on each top Ga and one H on each top N", "note": "1.0 per nm²; hydrogen-bonded; its class is unchecked against measurements", "r²SCAN+rVV10": -0.68, "rev-vdW-DF2": -0.61, "RPBE-D3": -0.53, "HSE06-D3": -0.62, "ωB97M-V": -0.63}], "agreement": {"margin": 0.05, "all methods": {"on_each_member's_sign": {"agree": 3, "disagree": 0}, "on_each_pair's_order": {"agree": 1, "disagree": 0, "too_close_to_tell": 2}}, "rev-vdW-DF2 against r²SCAN+rVV10": {"on_each_member's_sign": {"agree": 3, "disagree": 0}, "on_each_pair's_order": {"agree": 2, "disagree": 0, "too_close_to_tell": 1}, "mean_difference": 0.0767, "mean_absolute_difference_as_percent_of_the_mean_size": 11.6, "mean_absolute_difference_in_changes_between_members_as_percent_of_their_mean_size": 13.3}, "RPBE-D3 against r²SCAN+rVV10": {"on_each_member's_sign": {"agree": 3, "disagree": 0}, "on_each_pair's_order": {"agree": 1, "disagree": 0, "too_close_to_tell": 2}, "mean_difference": 0.12, "mean_absolute_difference_as_percent_of_the_mean_size": 18.1, "mean_absolute_difference_in_changes_between_members_as_percent_of_their_mean_size": 40.0}, "HSE06-D3 against r²SCAN+rVV10": {"on_each_member's_sign": {"agree": 3, "disagree": 0}, "on_each_pair's_order": {"agree": 2, "disagree": 0, "too_close_to_tell": 1}, "mean_difference": 0.05, "mean_absolute_difference_as_percent_of_the_mean_size": 7.5, "mean_absolute_difference_in_changes_between_members_as_percent_of_their_mean_size": 13.3}, "ωB97M-V against r²SCAN+rVV10": {"on_each_member's_sign": {"agree": 3, "disagree": 0}, "on_each_pair's_order": {"agree": 2, "disagree": 0, "too_close_to_tell": 1}, "mean_difference": 0.0533, "mean_absolute_difference_as_percent_of_the_mean_size": 8.0, "mean_absolute_difference_in_changes_between_members_as_percent_of_their_mean_size": 46.7}}}]}